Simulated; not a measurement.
{"formula": "Ca2Ti7O16", "space_group": "R-3", "property": "elastic stiffness", "method": {"name": "r²SCAN, from the stresses under strains of about 1% with the atoms relaxed, at 0 K", "program": "dft", "known_error": "In our tests of r²SCAN on semiconductors and insulators without moments, the bulk modulus was typically 6% from the measured one (167 crystals), and the shear modulus 4%, mostly too high (57)."}, "notes": ["The constants are the independent ones, in Voigt's notation, with x along a and y in the plane of a and b.", "The first three moduli are a polycrystal's, as Hill's means of Reuss's and Voigt's bounds, and they give the sound speeds and the Debye temperature. The hydrostatic bulk modulus is a single crystal's, in the limit of zero pressure. The minimum conductivity is Cahill's estimate of what vibrations alone would carry in the same solid fully disordered, at high temperature, and isn't the crystal's.", "An elastically stable crystal can still have unstable vibrations.", "The remaining notes are on the crystal's structure and ground state.", "The gap in r²SCAN is typically 20 to 30% too narrow, by our tests."], "values": {"bulk_modulus_GPa": 209, "shear_modulus_GPa": 98.0, "young_modulus_GPa": 254, "poisson_ratio": 0.3, "elastically_stable": true, "elastic_constants_GPa": {"C11": 323, "C12": 151, "C13": 144, "C33": 359, "C44": 121, "C14": 1.2, "C15": -32.8}, "density_g_per_cm3": 4.29, "hydrostatic_bulk_modulus_GPa": 209, "bulk_modulus_bounds_GPa": [209, 209], "shear_modulus_bounds_GPa": [92.5, 103], "universal_anisotropy_index": 0.59, "bulk_over_shear_modulus": 2.13, "young_moduli_along_x_y_z_GPa": [216, 216, 271], "linear_compressibilities_along_x_y_z_per_TPa": [1.67, 1.67, 1.45], "longitudinal_sound_speed_km_per_s": 8.9, "transverse_sound_speed_km_per_s": 4.78, "mean_sound_speed_km_per_s": 5.34, "debye_temperature_K": 728, "minimum_lattice_thermal_conductivity_W_per_m_K": 2.2}, "structure": {"cell": {"a": 6.033, "c": 24.752}, "sites": [["Ca", "6c", 0, 0, 0.3327], ["Ti", "3a", 0, 0, 0], ["Ti", "18f", 0.0006, 0.3767, 0.1157], ["O", "6c", 0, 0, 0.2341], ["O", "6c", 0, 0, 0.428], ["O", "18f", 0.0087, 0.7285, 0.9573], ["O", "18f", 0.0186, 0.7327, 0.1367]], "relaxed_in": "r²SCAN", "starting_structure": "a guess, made by putting other elements into another crystal's structure, and relaxing or resizing it with learned potentials"}, "ground_state": {"method": "r²SCAN", "program": "dft", "energy_above_hull_meV_per_atom": 43, "magnetic_order": "none"}, "run_times": {"this_property": ["r²SCAN relaxation in a fixed cell for the elastic constants, 5 runs (25 atoms, 81 k-points): from 7 s (1 step) to 29 s (5 steps) on 16 vCPUs (AMD EPYC), summing to 1.9 min."]}}